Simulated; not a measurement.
{"formula": "FrZnF3", "space_group": "Pm-3m", "property": "effective masses", "method": {"name": "r²SCAN without spin–orbit coupling or phonons, as the bare bands' conductivity masses, averaged over each edge's carriers at 300 K", "program": "The DFT code and BoltzTraP2 26.3.1", "known_error": "In our tests against HSE06 with spin–orbit coupling, r²SCAN's mean masses were 8% off for the electrons of 12 semiconductors and 13% off for the holes of nine, which were mostly too light."}, "notes": ["The distance to the next band is the least at one k-point, among the states within 0.1 eV of the edge.", "Spin–orbit coupling on its heavy atoms can change the masses markedly.", "The remaining notes are on the crystal's structure and ground state.", "Nearly all the compounds of Fr from which the hull is built are copies of like elements' compounds, so a missing competing phase is likelier than usual.", "The gap of a halide in r²SCAN is typically 25 to 35% too narrow, by our tests.", "With spin–orbit coupling a gap in r²SCAN is usually too narrow, so it needn't be nearer the real one than the gap without."], "values": {"electron_mass_mₑ": 0.39, "electron_density_of_states_mass_mₑ": 0.38, "effective_density_of_conduction_states_at_300_K_per_cm3": 5.9e+18, "conduction_bottom_at": "Γ", "distance_to_the_next_conduction_band_eV": 4.82, "hole_mass_mₑ": 1.7, "hole_density_of_states_mass_mₑ": 3.6, "effective_density_of_valence_states_at_300_K_per_cm3": 1.7e+20, "valence_top_at": "R", "distance_to_the_next_valence_band_eV": 0.0}, "structure": {"cell": {"a": 4.276}, "sites": [["Fr", "1a", 0, 0, 0], ["Zn", "1b", 0.5, 0.5, 0.5], ["F", "3c", 0, 0.5, 0.5]], "relaxed_in": "r²SCAN", "starting_structure": "a guess, made by putting other elements into another crystal's structure, with its cell estimated from like compounds, by learned potentials and a fit to DFT's volumes"}, "ground_state": {"method": "r²SCAN", "program": "dft", "energy_above_hull_meV_per_atom": 80, "magnetic_order": "none"}, "notes_on_the_results": {"notes": ["Three bands meet at the valence top, to within 5 meV."]}, "run_times": {"this_property": ["r²SCAN single point with band energies, 6 runs (5 atoms, 108 k-points): from 3 s (bands at 40 k-points) to 15 s (bands at 320 k-points) on 4 vCPUs, summing to 48 s.", "BoltzTraP2, band interpolation and Boltzmann transport (5 atoms, 6 bands, 297 irreducible k-points): 22 s on 4 vCPUs (Intel Xeon).", "Together these used 4.7 vCPU-minutes."]}}